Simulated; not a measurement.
{"formula": "Ba3ScUS6", "space_group": "R-3c", "property": "a calculation that gave no result", "of": {"calculation": "an absorption spectrum", "settings": {"gap": "HSE06", "wavelength": 589, "thickness": 500}}, "method": {"name": "an absorption spectrum, for the crystal as relaxed in r²SCAN+rVV10", "program": "dft"}, "notes": ["The remaining notes are on the crystal's structure and ground state.", "A partly filled 5f shell has several states in r²SCAN, and a calculation can end in one that is up to 0.1 eV per atom above the lowest, with another gap and another ranking of the magnetic orders.", "The ground state's moments on uranium are the spins alone, without the orbital moments that spin–orbit coupling brings. The real moments on uranium, and their order, may be quite different, or they may vanish.", "r²SCAN+rVV10 can choose the wrong magnetic order, or give one to a crystal that really has none."], "caution": "The crystal's structure or ground state is in some doubt; see the notes after the results.", "structure": {"cell": {"a": 12.112, "c": 13.893}, "sites": [["Ba", "18e", 0.3761, 0, 0.25], ["Sc", "6b", 0, 0, 0], ["U", "6a", 0, 0, 0.25], ["S", "36f", 0.0235, 0.181, 0.3865]], "relaxed_in": "r²SCAN+rVV10", "starting_structure": "a guess, made by putting other elements into another crystal's structure, and relaxing or resizing it with learned potentials"}, "ground_state": {"method": "r²SCAN+rVV10", "program": "dft", "energy_above_hull_meV_per_atom": 0, "magnetic_order": "ferromagnetic", "kind_of_order_is_decided_in_this_method": false}, "notes_on_the_results": {"notes": ["It was stopped before it finished.", "The remaining notes are on the crystal's structure and ground state.", "The magnetic order is undecided, since the lowest states are too close to rank with confidence.", "A distortion to a lower symmetry shifts atoms by up to 0.01 Å, which is averaged out in the structure that is given.", "In r²SCAN+rVV10, a gap as narrow as this crystal's is often half the real one, or less."]}, "run_times": {"this_calculation": ["r²SCAN+rVV10 single point with independent-particle optics, unfinished (22 atoms, 144 k-points, 170 empty bands, spin-polarised): 5.0 h on 16 vCPUs (Intel Xeon)."]}}